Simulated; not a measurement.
{"formula": "Ra2CmSbO6", "space_group": "Fm-3m", "property": "magnetic ground state among collinear orders", "method": {"name": "r²SCAN", "program": "dft", "known_error": "On compounds of Ce, Yb and the actinides in our tests, it told rightly whether a magnet has a net moment or is an antiferromagnet in 29 of 41, and gave moments to 30 of 43 that have no magnetic order."}, "notes": ["The moments are spins alone, and a site's is that within a sphere whose radius is about 0.4 of its atom's shortest bond.", "The values with spin–orbit coupling rest on a further run, with no atom moved and the spins started along c. All the others leave it out.", "Nearly all the compounds of Cm and Ra from which the hull is built are copies of like elements' compounds, so a missing competing phase is likelier than usual.", "The gap in r²SCAN is typically 20 to 30% too narrow, by our tests.", "With spin–orbit coupling a gap in r²SCAN is usually too narrow, so it needn't be nearer the real one than the gap without."], "caution": "Some of these results are doubtful; see the notes after them.", "values": {"magnetic_order": "antiferromagnetic", "kind_of_order_is_decided_in_this_method": true, "net_moment_μB_per_formula_unit": 0.0, "site_moments_μB": {"Cm": [6.34, -6.34]}, "with_spin_orbit": {"sizes_of_spin_moments_μB": {"Cm": 6.16}}, "without_it_on_the_same_k_points": {"sizes_of_spin_moments_μB": {"Cm": 6.34}}, "list_of_orders": [{"order": "the ground state's order (spins opposed in 2/3 of the Cm–Cm pairs at 6.11 Å)", "energy_meV_per_magnetic_atom": -2.3}, {"order": "spins opposed in half of the Cm–Cm pairs at 6.11 Å", "energy_meV_per_magnetic_atom": -1.8}, {"order": "parallel spins", "energy_meV_per_magnetic_atom": 0}]}, "structure": {"cell": {"a": 8.645}, "sites": [["Ra", "8c", 0.25, 0.25, 0.25], ["Cm", "4a", 0, 0, 0], ["Sb", "4b", 0.5, 0.5, 0.5], ["O", "24e", 0.2681, 0, 0]], "relaxed_in": "r²SCAN", "starting_structure": "a guess, made by putting other elements into another crystal's structure, with its cell estimated from like compounds, by learned potentials and a fit to DFT's volumes"}, "ground_state": {"method": "r²SCAN", "program": "dft", "energy_above_hull_meV_per_atom": 0}, "notes_on_the_results": {"notes": ["By their coarse meshes of k-points, the list's energies can be several meV off.", "The crystal's relaxation began in space group R-3 with 10 atoms in the primitive cell, and ended within 0.03 Å of the higher symmetry of space group Fm-3m.", "Spins are opposed in 2/3 of the Cm–Cm pairs at 6.11 Å and in none at 8.64 Å. The spins form alternating (100) layers, 4.3 Å apart. With its spins parallel, the net moment is 7.00 μB per formula unit, which counts the spin outside the spheres too.", "This is the lowest state found from three collinear starts. The list's distances and energies, per Cm, are from rougher runs with fewer k-points, on the structure relaxed from parallel spins. With the two compared states relaxed and with the full k-points, this state lies 2.2 meV per Cm below parallel spins."]}}